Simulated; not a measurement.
{"material": "I-42d SiO₂(001) on R-3m NaScO₂(10-14)", "family": "junctions of semiconductors and insulators", "design": {"substrate": "NaScO2", "film": "SiO2 I-42d", "fit": 1}, "method": "One abrupt interface between two stoichiometric slabs in vacuum, at 0 K, with the film strained to the substrate. Indices are on the axes of each space group's standard setting. Each crystal was relaxed beforehand in r²SCAN+rVV10 in VASP. The learned potential PET-MAD ranked its faces and endings, and with D3 chose the arrangement, and but for magnetic metals and some other magnets set the film's thinning and inner displacements and each slab's far face, which DFT holds as they are. r²SCAN+rVV10 in our DFT code (PAW, 480 eV, dipole correction) relaxed up to 6 Å on each side of the interface, and the same atoms of each slab alone, for up to three pairs of endings. The values are those of the pair with the highest work of separation less the cost of its two cuts, which is the potential's less what the bare slabs gain in DFT. Band edges are those of the unstrained bulk crystals in HSE06, plus any spin–orbit shift from r²SCAN in VASP, lined up by the atoms' potentials in each slab's middle, and followed to the interface along any field there.", "check_against_measurements": {"summary": "The valence offsets were compared with published measurements on 103 pairs, whatever face was measured, and the conduction offsets on 40, many of them derived from measured gaps. They were 0.91 and 0.93 eV off (root mean square). Half of the valence offsets were within 0.38 eV, but 19 missed by over 1 eV, and the worst by 3.9 eV. Sorted afterwards, those with a face that is said to be made neutral by a partly filled plane, or with a warning of a field, did no better than predicting no change, and those with a gap of over 6 eV were about 1.2 eV off. The work and the dipole are unchecked. About a fifth of the library was added after this comparison: most of its magnets, ordered alloys and semimetals, every crystal of over 24 atoms, and those with Pr, Nd or a noble gas.", "properties": {"valence offset": {"bar": "missed, with a mean error in a change of 0.92 eV, against a bar of 0.35 and 1.76 for predicting no change", "least_change_taken_as_resolved": "0.95 eV"}, "conduction offset": {"bar": "missed, with a mean error in a change of 0.70 eV, against a bar of 0.35 and 1.42 for predicting no change", "least_change_taken_as_resolved": "0.95 eV"}}}, "known_limit": "Our DFT code often warns that a k-mesh, which is shifted off Γ, lacks the crystal's symmetry. For 107 bulk crystals with that warning, the HSE06 gaps were within 0.1 eV of VASP's. Its effect on the slabs is untested.", "warnings": ["Nothing tests how far the two crystals would react in time, or whether this interface could be grown. Other faces, endings or oxygen contents can give very different values."], "caution": "Some of these results are doubtful; see the notes after them.", "substrate": {"formula": "NaScO2", "space_group": "R-3m", "lattice_lengths_A": [3.155, 3.155, 16.061], "face": "(10-14)", "cells_in_the_ending": 1, "outer_planes_before_relaxing": "NaScO₂, NaScO₂ at 2.4 Å", "on_the_relaxed_bare_face": "each element's outermost atom lies at a depth of 0.0 Å for Na, 0.0 Å for O and 0.2 Å for Sc", "hse06_gap_eV": 5.79, "r2scan_rvv10_gap_without_spin_orbit_coupling_eV": 4.54, "spin_orbit_coupling_included": false, "bare_ionisation_energy_eV": 6.0, "bare_electron_affinity_eV": 0.21}, "film": {"formula": "SiO2", "space_group": "I-42d", "lattice_lengths_A": [4.886, 4.886, 7.298], "face": "(001)", "cells_in_the_ending": 1, "outer_planes_before_relaxing": "O, Si at 0.9 Å, O₂ at 1.8 Å, Si at 2.7 Å (the cut goes through a plane of O₂, and leaves it partly filled, with O)", "on_the_relaxed_bare_face": "each element's outermost atom lies at a depth of 0.0 Å for O and 1.4 Å for Si", "note": "The lattice lengths are the unstrained crystal's, and the bare levels the strained film's.", "hse06_gap_eV": 7.83, "r2scan_rvv10_gap_without_spin_orbit_coupling_eV": 6.53, "spin_orbit_coupling_included": false, "bare_ionisation_energy_eV": 11.96, "bare_electron_affinity_eV": 4.13}, "fit": "4 cells of SiO₂(001) on 5 of NaScO₂(10-14), with [1-10] along [3-2-1-1], in 102.2 Å² and 280 atoms; the film is strained by +4.8% and +2.1% in the plane and −2.1% along its normal", "values": {"valence_offset_eV": -2.29, "conduction_offset_eV": -0.25, "work_of_separation_J_per_m2": 1.33, "shortest_distance_across_A": 1.62, "interface_dipole_eV": 3.68, "alignment": "staggered (type II), with the lower conduction edge in SiO₂ and the higher valence edge in NaScO₂"}, "standard_errors": {}, "definitions": {"valence_offset_eV": "The film's valence edge less the substrate's.", "conduction_offset_eV": "The film's conduction edge less the substrate's.", "work_of_separation_J_per_m2": "The energy to part the interface into two relaxed slabs, with the film still strained.", "shortest_distance_across_A": "The shortest distance between an atom of the substrate and one of the film.", "interface_dipole_eV": "How far joining raises the film's levels against the substrate's, from where a common vacuum level puts them."}, "search": ["the learned potential PET-MAD, with D3's dispersion, relaxed 32 placings, and has a work of separation of 1.39 J/m² for this one", "NaScO₂ ends, before relaxing and in one cell of its face, in NaScO₂, NaScO₂ at 2.4 Å", "SiO₂ ends, before relaxing and in one cell of its face, in O, Si at 0.9 Å, O₂ at 1.8 Å, Si at 2.7 Å (the cut goes through a plane of O₂, and leaves it partly filled, with O)"], "other_endings": [], "bonding": "shortest distance across 1.62 Å (Si–O, the film's atom first); contacts within 1.17 times their covalent radii and 0.7 Å of both atoms' shortest: Si–O 2.0 per nm² at 1.62–1.64 Å, O–Sc 2.9 per nm² at 2.02–2.59 Å, O–Na 2.0 per nm² at 2.25–2.35 Å, Si–Na 1.0 per nm² at 3.05 Å", "structure": {"cell_A": [[3.155, 6.476, 0.0], [-12.62, 6.476, 0.0], [0.0, 0.0, 48.0]], "symbols": "O Na Sc O O Na Sc O O Na Sc O O Na Sc O O Na Sc O O Na Sc O O Na Sc O O Na Sc O O Na Sc O O Na Sc O O Na Sc O O Na Sc O O Na Sc O O Na Sc O O Na Sc O O Na Sc O O Na Sc O O Na Sc O O Na Sc O O Na Sc O O Na Sc O O Na Sc O O Na Sc O O Na Sc O O Na Sc O O Na Sc O O Na Sc O O Na Sc O O Na Sc O O Na Sc O O Na Sc O O Na Sc O O Na Sc O O Na Sc O O Na Sc O O Na Sc O O Na Sc O O Na Sc O O Na Sc O O Na Sc O O Si O O Si O O Si O O Si O O Si O O Si O O Si O O Si O O Si O O Si O O Si O O Si O O Si O O Si O O Si O O Si O O Si O O Si O O Si O O Si O O Si O O Si O O Si O O Si O O Si O O Si O O Si O O Si O O Si O O Si O O Si O O Si O O Si O O Si O O Si O O Si O O Si O O Si O O Si O O Si O", "substrate_atoms": 160, "positions_from_the_learned_potential_A": [[-6.31, 10.53, 6.73], [-7.89, 8.69, 6.69], [-7.89, 11.83, 6.92], [-9.46, 6.83, 6.95], [-7.89, 12.02, 8.95], [-6.31, 10.19, 9.08], [-6.31, 7.0, 9.04], [-7.89, 8.39, 9.2], [-6.31, 7.07, 11.18], [-7.89, 11.74, 11.31], [-7.89, 8.5, 11.31], [-9.46, 9.93, 11.44], [-7.89, 8.61, 13.44], [-6.31, 6.8, 13.57], [-6.31, 10.04, 13.57], [-7.89, 11.47, 13.7], [-6.31, 10.15, 15.7], [-7.89, 8.34, 15.83], [-7.89, 11.58, 15.83], [-9.46, 6.53, 15.96], [-7.89, 11.68, 17.96], [-6.3, 9.85, 18.1], [-6.3, 6.64, 18.08], [-7.91, 8.04, 18.16], [-6.31, 6.71, 20.15], [-7.9, 11.4, 20.36], [-7.89, 8.12, 20.34], [-9.54, 9.56, 20.46], [-8.08, 8.17, 22.29], [-9.47, 6.29, 22.72], [-6.32, 9.68, 22.56], [-7.9, 11.02, 22.66], [-6.31, 4.05, 6.73], [-4.73, 8.69, 6.69], [-7.89, 5.35, 6.92], [-6.31, 6.83, 6.95], [-7.89, 5.54, 8.95], [-6.31, 3.71, 9.08], [-3.16, 7.0, 9.04], [-4.73, 8.39, 9.2], [-3.16, 7.07, 11.18], [-7.89, 5.27, 11.31], [-4.73, 8.5, 11.31], [-6.31, 9.93, 11.44], [-4.73, 8.61, 13.44], [-3.16, 6.8, 13.57], [-6.31, 3.56, 13.57], [-7.89, 4.99, 13.7], [-6.31, 3.67, 15.7], [-4.73, 8.34, 15.83], [-7.89, 5.1, 15.83], [-6.31, 6.53, 15.96], [-7.89, 5.21, 17.96], [-6.3, 3.4, 18.12], [-3.14, 6.66, 18.1], [-4.72, 8.05, 18.19], [-3.12, 6.76, 20.19], [-7.9, 4.94, 20.36], [-4.75, 8.11, 20.35], [-6.33, 9.52, 20.42], [-4.64, 8.2, 22.37], [-6.43, 6.65, 23.11], [-3.3, 9.7, 22.52], [-7.98, 4.54, 22.63], [-3.16, 4.05, 6.73], [-1.58, 8.69, 6.69], [-4.73, 5.35, 6.92], [-3.15, 6.83, 6.95], [-4.73, 5.54, 8.95], [-3.16, 3.71, 9.08], [-0.0, 7.0, 9.04], [-1.58, 8.39, 9.2], [-0.0, 7.07, 11.18], [-4.73, 5.27, 11.31], [-1.58, 8.5, 11.31], [-6.31, 3.46, 11.44], [-1.58, 8.61, 13.44], [0.0, 6.8, 13.57], [-3.16, 3.56, 13.57], [-4.73, 4.99, 13.7], [-3.16, 3.67, 15.7], [-1.58, 8.34, 15.83], [-4.73, 5.1, 15.83], [-3.16, 6.53, 15.96], [-4.73, 5.21, 17.96], [-3.17, 3.41, 18.12], [-0.01, 6.67, 18.11], [-1.55, 8.07, 18.24], [0.03, 6.79, 20.24], [-4.74, 4.98, 20.37], [-1.55, 8.21, 20.45], [-3.12, 9.63, 20.5], [-1.53, 8.42, 22.52], [-2.97, 6.54, 23.07], [-3.02, 3.3, 22.8], [-5.18, 4.7, 23.29], [-9.47, 10.53, 6.73], [-11.04, 8.69, 6.69], [1.58, 5.35, 6.92], [0.0, 0.35, 6.95], [1.58, 5.54, 8.95], [-9.47, 10.19, 9.08], [-9.47, 7.0, 9.04], [-11.04, 8.39, 9.2], [-9.46, 7.07, 11.18], [1.58, 5.27, 11.31], [-11.04, 8.5, 11.31], [0.0, 3.46, 11.44], [-11.04, 8.61, 13.44], [-9.46, 6.8, 13.57], [-9.46, 10.04, 13.57], [1.58, 4.99, 13.7], [-9.46, 10.15, 15.7], [-11.04, 8.34, 15.83], [1.58, 5.1, 15.83], [0.0, 0.06, 15.96], [1.58, 5.21, 17.96], [-9.44, 9.87, 18.08], [-9.44, 6.6, 18.07], [-11.06, 8.08, 18.19], [-9.54, 6.72, 20.16], [1.62, 4.95, 20.36], [-11.04, 8.14, 20.18], [0.06, 3.08, 20.54], [-11.08, 8.24, 23.28], [-9.53, 12.78, 23.3], [-9.38, 9.75, 22.55], [1.62, 4.53, 22.63], [-0.0, 4.05, 6.73], [-1.58, 2.21, 6.69], [-1.58, 5.35, 6.92], [0.0, 6.83, 6.95], [-1.58, 5.54, 8.95], [-0.0, 3.71, 9.08], [-0.0, 0.52, 9.04], [-1.58, 1.92, 9.2], [-0.0, 0.6, 11.18], [-1.58, 5.27, 11.31], [-1.58, 2.03, 11.31], [-3.16, 3.46, 11.44], [-1.58, 2.13, 13.44], [-0.0, 0.33, 13.57], [0.0, 3.56, 13.57], [-1.58, 4.99, 13.7], [-0.0, 3.67, 15.7], [-1.58, 1.86, 15.83], [-1.58, 5.1, 15.83], [0.0, 6.53, 15.96], [-1.58, 5.21, 17.96], [-0.02, 3.42, 18.09], [-0.04, 0.15, 18.08], [-1.57, 1.6, 18.24], [0.01, 0.3, 20.19], [-1.6, 4.98, 20.36], [-1.58, 1.72, 20.41], [-3.14, 3.18, 20.58], [-1.57, 1.92, 22.52], [0.18, 6.48, 22.61], [-0.0, 3.38, 22.56], [-1.47, 4.69, 22.61], [-4.24, 7.66, 41.31], [-5.32, 6.91, 40.57], [-5.31, 5.35, 40.25], [-5.02, 2.72, 39.84], [-5.42, 4.15, 39.18], [-2.2, 5.72, 38.63], [-5.97, 9.25, 37.96], [-4.69, 10.05, 37.4], [-3.75, 9.09, 36.51], [-3.69, 6.44, 36.56], [-3.72, 7.74, 35.62], [-5.05, 7.78, 34.71], [-2.39, 7.7, 34.71], [-6.09, 6.93, 33.81], [-5.26, 5.86, 32.93], [-5.34, 3.14, 32.93], [-5.3, 4.5, 32.05], [-1.9, 6.16, 31.14], [-5.55, 9.32, 31.14], [-4.51, 10.17, 30.24], [-3.72, 9.11, 29.31], [-3.72, 6.39, 29.33], [-3.77, 7.74, 28.45], [-5.1, 7.69, 27.56], [-2.5, 7.76, 27.46], [-6.18, 6.76, 26.82], [-5.43, 5.91, 25.63], [-5.44, 3.26, 25.65], [-4.77, 4.58, 24.87], [-6.46, 8.66, 24.28], [2.07, 4.43, 41.31], [0.99, 3.68, 40.57], [1.0, 2.11, 40.25], [-11.33, 5.96, 39.84], [-11.73, 7.38, 39.18], [-8.51, 8.96, 38.63], [0.34, 6.01, 37.96], [1.62, 6.81, 37.4], [2.56, 5.85, 36.51], [-10.0, 9.68, 36.56], [-10.03, 10.98, 35.62], [1.26, 4.54, 34.71], [-8.7, 10.94, 34.71], [0.22, 3.69, 33.81], [1.05, 2.62, 32.93], [-11.65, 6.38, 32.93], [-11.61, 7.74, 32.05], [-8.21, 9.4, 31.14], [0.76, 6.08, 31.14], [1.8, 6.93, 30.24], [2.64, 5.83, 29.44], [-9.82, 9.64, 29.16], [-10.01, 11.07, 28.42], [1.16, 4.47, 27.71], [-8.98, 11.55, 27.27], [0.18, 3.69, 26.7], [0.94, 2.7, 25.69], [-10.86, 6.64, 25.36], [-10.68, 8.2, 24.86], [1.61, 6.43, 24.96], [-2.66, 2.81, 41.31], [-3.75, 2.06, 40.57], [-0.58, 6.96, 40.25], [-0.29, 4.34, 39.84], [-0.69, 5.76, 39.18], [-0.63, 0.86, 38.63], [-4.39, 4.39, 37.96], [-3.11, 5.2, 37.4], [-2.17, 4.23, 36.51], [-2.12, 1.58, 36.56], [-2.14, 2.88, 35.62], [-3.48, 2.92, 34.71], [-0.81, 2.85, 34.71], [-1.36, 8.55, 33.81], [-0.53, 7.48, 32.93], [-0.61, 4.76, 32.93], [-0.57, 6.12, 32.05], [-0.32, 1.3, 31.14], [-3.97, 4.46, 31.14], [-2.93, 5.31, 30.24], [-2.14, 4.22, 29.33], [-2.17, 1.49, 29.29], [-2.23, 2.88, 28.44], [-3.59, 2.9, 27.57], [-0.96, 2.85, 27.44], [-1.51, 8.68, 26.6], [-0.73, 7.58, 25.64], [-0.51, 4.94, 25.88], [0.23, 6.32, 25.57], [-3.21, 4.3, 24.74], [-8.97, 6.05, 41.31], [-10.06, 5.29, 40.57], [-6.89, 10.2, 40.25], [-6.6, 7.58, 39.84], [-7.0, 9.0, 39.18], [-6.94, 4.1, 38.63], [-10.7, 7.63, 37.96], [-9.42, 8.43, 37.4], [-8.48, 7.47, 36.51], [-8.43, 4.82, 36.56], [-8.45, 6.12, 35.62], [-9.79, 6.16, 34.71], [-7.12, 6.08, 34.71], [-7.67, 11.79, 33.81], [-6.84, 10.72, 32.93], [-6.92, 8.0, 32.93], [-6.88, 9.36, 32.05], [-6.63, 4.54, 31.14], [-10.28, 7.7, 31.14], [-9.24, 8.55, 30.24], [-8.45, 7.42, 29.38], [-8.61, 4.73, 29.46], [-8.41, 6.03, 28.54], [-9.64, 6.02, 27.49], [-6.95, 5.77, 27.85], [-7.6, 11.92, 26.51], [-7.23, 10.5, 25.86], [-7.4, 7.76, 26.43], [-7.55, 8.98, 25.36], [-9.17, 8.88, 24.91]], "relaxed_positions_A": [[-6.31, 10.53, 6.73], [-7.89, 8.69, 6.69], [-7.89, 11.83, 6.92], [-9.46, 6.83, 6.95], [-7.89, 12.02, 8.95], [-6.31, 10.19, 9.08], [-6.31, 7.0, 9.04], [-7.89, 8.39, 9.2], [-6.31, 7.07, 11.18], [-7.89, 11.74, 11.31], [-7.89, 8.5, 11.31], [-9.46, 9.93, 11.44], [-7.89, 8.61, 13.44], [-6.31, 6.8, 13.57], [-6.31, 10.04, 13.57], [-7.89, 11.47, 13.7], [-6.31, 10.15, 15.7], [-7.89, 8.34, 15.83], [-7.89, 11.58, 15.83], [-9.46, 6.53, 15.96], [-7.89, 11.68, 17.96], [-6.31, 9.85, 18.1], [-6.3, 6.64, 18.08], [-7.91, 8.04, 18.18], [-6.31, 6.71, 20.17], [-7.91, 11.4, 20.36], [-7.9, 8.11, 20.35], [-9.55, 9.55, 20.48], [-8.08, 8.19, 22.31], [-9.47, 6.29, 22.7], [-6.33, 9.66, 22.58], [-7.91, 11.02, 22.69], [-6.31, 4.05, 6.73], [-4.73, 8.69, 6.69], [-7.89, 5.35, 6.92], [-6.31, 6.83, 6.95], [-7.89, 5.54, 8.95], [-6.31, 3.71, 9.08], [-3.16, 7.0, 9.04], [-4.73, 8.39, 9.2], [-3.16, 7.07, 11.18], [-7.89, 5.27, 11.31], [-4.73, 8.5, 11.31], [-6.31, 9.93, 11.44], [-4.73, 8.61, 13.44], [-3.16, 6.8, 13.57], [-6.31, 3.56, 13.57], [-7.89, 4.99, 13.7], [-6.31, 3.67, 15.7], [-4.73, 8.34, 15.83], [-7.89, 5.1, 15.83], [-6.31, 6.53, 15.96], [-7.89, 5.21, 17.96], [-6.31, 3.39, 18.11], [-3.15, 6.65, 18.1], [-4.72, 8.05, 18.2], [-3.13, 6.74, 20.21], [-7.9, 4.92, 20.36], [-4.75, 8.1, 20.35], [-6.33, 9.52, 20.45], [-4.65, 8.2, 22.38], [-6.44, 6.62, 23.09], [-3.3, 9.68, 22.54], [-7.98, 4.53, 22.64], [-3.16, 4.05, 6.73], [-1.58, 8.69, 6.69], [-4.73, 5.35, 6.92], [-3.15, 6.83, 6.95], [-4.73, 5.54, 8.95], [-3.16, 3.71, 9.08], [-0.0, 7.0, 9.04], [-1.58, 8.39, 9.2], [0.0, 7.07, 11.18], [-4.73, 5.27, 11.31], [-1.58, 8.5, 11.31], [-6.31, 3.46, 11.44], [-1.58, 8.61, 13.44], [0.0, 6.8, 13.57], [-3.16, 3.56, 13.57], [-4.73, 4.99, 13.7], [-3.16, 3.67, 15.7], [-1.58, 8.34, 15.83], [-4.73, 5.1, 15.83], [-3.16, 6.53, 15.96], [-4.73, 5.21, 17.96], [-3.17, 3.41, 18.12], [-0.01, 6.66, 18.11], [-1.56, 8.07, 18.25], [0.02, 6.77, 20.25], [-4.73, 4.96, 20.36], [-1.56, 8.19, 20.44], [-3.13, 9.62, 20.51], [-1.54, 8.39, 22.54], [-3.01, 6.51, 23.02], [-3.03, 3.26, 22.81], [-5.17, 4.68, 23.32], [-9.47, 10.53, 6.73], [-11.04, 8.69, 6.69], [1.58, 5.35, 6.92], [0.0, 0.35, 6.95], [1.58, 5.54, 8.95], [-9.47, 10.19, 9.08], [-9.47, 7.0, 9.04], [-11.04, 8.39, 9.2], [-9.46, 7.07, 11.18], [1.58, 5.27, 11.31], [-11.04, 8.5, 11.31], [0.0, 3.46, 11.44], [-11.04, 8.61, 13.44], [-9.46, 6.8, 13.57], [-9.46, 10.04, 13.57], [1.58, 4.99, 13.7], [-9.46, 10.15, 15.7], [-11.04, 8.34, 15.83], [1.58, 5.1, 15.83], [0.0, 0.06, 15.96], [1.58, 5.21, 17.96], [-9.44, 9.87, 18.08], [-9.44, 6.6, 18.07], [-11.06, 8.07, 18.2], [-9.53, 6.71, 20.17], [1.61, 4.94, 20.37], [-11.05, 8.12, 20.18], [0.06, 3.06, 20.57], [-11.07, 8.24, 23.31], [-9.57, 12.81, 23.29], [-9.4, 9.76, 22.55], [1.59, 4.54, 22.66], [-0.0, 4.05, 6.73], [-1.58, 2.21, 6.69], [-1.58, 5.35, 6.92], [0.0, 6.83, 6.95], [-1.58, 5.54, 8.95], [-0.0, 3.71, 9.08], [-0.0, 0.52, 9.04], [-1.58, 1.92, 9.2], [0.0, 0.6, 11.18], [-1.58, 5.27, 11.31], [-1.58, 2.03, 11.31], [-3.16, 3.46, 11.44], [-1.58, 2.13, 13.44], [0.0, 0.33, 13.57], [0.0, 3.56, 13.57], [-1.58, 4.99, 13.7], [0.0, 3.67, 15.7], [-1.58, 1.86, 15.83], [-1.58, 5.1, 15.83], [0.0, 6.53, 15.96], [-1.58, 5.21, 17.96], [-0.02, 3.41, 18.09], [-0.03, 0.14, 18.08], [-1.58, 1.6, 18.26], [0.01, 0.29, 20.2], [-1.61, 4.96, 20.35], [-1.58, 1.7, 20.42], [-3.15, 3.16, 20.6], [-1.58, 1.88, 22.55], [0.09, 6.46, 22.59], [-0.02, 3.36, 22.59], [-1.5, 4.66, 22.6], [-4.2, 7.65, 41.33], [-5.28, 6.9, 40.59], [-5.27, 5.33, 40.28], [-4.98, 2.71, 39.86], [-5.38, 4.13, 39.2], [-2.16, 5.71, 38.66], [-5.93, 9.24, 37.98], [-4.64, 10.04, 37.43], [-3.71, 9.08, 36.53], [-3.65, 6.43, 36.59], [-3.68, 7.73, 35.64], [-5.01, 7.77, 34.73], [-2.35, 7.69, 34.73], [-6.05, 6.92, 33.83], [-5.22, 5.85, 32.95], [-5.3, 3.13, 32.95], [-5.26, 4.49, 32.07], [-1.86, 6.15, 31.16], [-5.5, 9.31, 31.16], [-4.47, 10.16, 30.26], [-3.67, 9.09, 29.34], [-3.67, 6.38, 29.36], [-3.73, 7.73, 28.47], [-5.07, 7.68, 27.6], [-2.46, 7.74, 27.46], [-6.15, 6.76, 26.84], [-5.41, 5.9, 25.67], [-5.43, 3.26, 25.7], [-4.75, 4.57, 24.9], [-6.45, 8.62, 24.31], [2.11, 4.41, 41.33], [1.03, 3.66, 40.59], [1.04, 2.1, 40.28], [-11.29, 5.95, 39.86], [-11.69, 7.37, 39.2], [-8.47, 8.95, 38.66], [0.38, 6.0, 37.98], [1.67, 6.8, 37.43], [2.6, 5.84, 36.53], [-9.96, 9.66, 36.59], [-9.99, 10.97, 35.64], [1.3, 4.53, 34.73], [-8.66, 10.93, 34.73], [0.26, 3.68, 33.83], [1.09, 2.61, 32.95], [-11.61, 6.37, 32.95], [-11.57, 7.73, 32.07], [-8.17, 9.39, 31.16], [0.81, 6.07, 31.16], [1.84, 6.92, 30.26], [2.67, 5.81, 29.47], [-9.79, 9.63, 29.2], [-9.99, 11.05, 28.44], [1.16, 4.44, 27.78], [-8.95, 11.52, 27.31], [0.2, 3.71, 26.71], [0.97, 2.7, 25.72], [-10.84, 6.64, 25.41], [-10.67, 8.19, 24.89], [1.79, 6.49, 25.15], [-2.62, 2.8, 41.33], [-3.7, 2.04, 40.59], [-0.54, 6.95, 40.28], [-0.24, 4.33, 39.86], [-0.65, 5.75, 39.2], [-0.58, 0.85, 38.66], [-4.35, 4.38, 37.98], [-3.07, 5.18, 37.43], [-2.13, 4.22, 36.53], [-2.07, 1.57, 36.59], [-2.1, 2.87, 35.64], [-3.43, 2.91, 34.73], [-0.77, 2.83, 34.73], [-1.31, 8.54, 33.83], [-0.48, 7.46, 32.95], [-0.56, 4.75, 32.95], [-0.52, 6.11, 32.07], [-0.28, 1.29, 31.16], [-3.92, 4.45, 31.16], [-2.89, 5.3, 30.26], [-2.09, 4.2, 29.38], [-2.11, 1.49, 29.31], [-2.2, 2.88, 28.46], [-3.6, 2.92, 27.66], [-0.97, 2.88, 27.42], [-1.47, 8.69, 26.63], [-0.62, 7.62, 25.7], [-0.41, 4.99, 25.88], [0.35, 6.37, 25.63], [-3.19, 4.27, 24.8], [-8.93, 6.03, 41.33], [-10.01, 5.28, 40.59], [-6.85, 10.19, 40.28], [-6.55, 7.57, 39.86], [-6.96, 8.99, 39.2], [-6.89, 4.09, 38.66], [-10.66, 7.62, 37.98], [-9.38, 8.42, 37.43], [-8.44, 7.46, 36.53], [-8.38, 4.81, 36.59], [-8.41, 6.11, 35.64], [-9.74, 6.15, 34.73], [-7.08, 6.07, 34.73], [-7.62, 11.77, 33.83], [-6.79, 10.7, 32.95], [-6.87, 7.99, 32.95], [-6.83, 9.35, 32.07], [-6.59, 4.53, 31.16], [-10.23, 7.69, 31.16], [-9.2, 8.54, 30.26], [-8.41, 7.4, 29.4], [-8.57, 4.72, 29.5], [-8.38, 6.02, 28.56], [-9.62, 5.99, 27.53], [-6.93, 5.76, 27.87], [-7.59, 11.9, 26.53], [-7.21, 10.49, 25.87], [-7.38, 7.77, 26.49], [-7.53, 8.96, 25.39], [-9.16, 8.86, 24.96]], "largest_force_eV_per_A": 0.074}, "notes_on_the_results": {"warnings": ["Alone, the slab of SiO₂ has states deep in its gap, as a face that isn't fully reconstructed does. Its bare levels, the dipole and the work may therefore be far from a real surface's, and so may the line-up where the crystals hardly bond.", "The joined cell has rearranged, moving an atom of O in SiO₂ by 1.8 Å, and another search could end elsewhere.", "Alone, the slab of SiO₂ has rearranged, moving an atom of O by 1.9 Å. Its bare levels are that slab's, and the work is measured against it."]}, "run_times": ["structure search with the learned potential PET-MAD and D3 (280 atoms): 764 s on 16 vCPUs (Intel Xeon).", "r²SCAN+rVV10 potentials and edges of a bulk crystal in our DFT code, 2 runs (4 to 6 atoms): 4 to 6 s each on 16 vCPUs (AMD EPYC).", "HSE06 band edges of a bulk crystal in our DFT code, 2 runs (4 to 6 atoms): 6 to 8 s each on 16 vCPUs (AMD EPYC).", "r²SCAN+rVV10 relaxation of a slab in our DFT code, 3 runs (120 to 280 atoms): 156 to 977 s each on 16 vCPUs (Intel Xeon).", "r²SCAN+rVV10 single point of a slab in our DFT code, 3 runs (120 to 280 atoms): 46 to 612 s each on 16 vCPUs (AMD EPYC, Intel Xeon)."]}